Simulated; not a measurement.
{"formula": "FrEuBi", "space_group": "P4/nmm", "property": "effective masses", "method": {"name": "r²SCAN+rVV10 without spin–orbit coupling or phonons, as the bare bands' conductivity masses, averaged over each edge's carriers at 300 K", "program": "The DFT code and BoltzTraP2 26.3.1"}, "notes": ["A carrier's mass is the harmonic mean over directions.", "The distance to the next band is the least at one k-point, among the states within 0.1 eV of the edge.", "The masses are averaged over magnetic domains.", "The moments are held in their order, which a real crystal may have lost at 300 K. Another order, even of nearly the same energy, can halve or double a heavy mass.", "Values are capped at 50 mₑ. A heavier mass is only rough, and the interpolation's noise can make it far too light.", "r²SCAN+rVV10 puts europium's filled 4f states too high, so the holes here may be theirs where a real crystal's aren't.", "The remaining notes are on the crystal's structure and ground state.", "Nearly all the compounds of Fr from which the hull is built are copies of like elements' compounds, so a missing competing phase is likelier than usual.", "r²SCAN can make the volume of a compound of divalent Eu 5% too small.", "r²SCAN puts europium's filled 4f states too high, so the real gap may be much wider than r²SCAN's.", "With spin–orbit coupling a gap in r²SCAN+rVV10 is usually too narrow, so it needn't be nearer the real one than the gap without.", "r²SCAN+rVV10 can choose the wrong magnetic order, or give one to a crystal that really has none."], "caution": "Some of these results are doubtful; see the notes after them.", "values": {"electron_mass_mₑ": 0.29, "electron_masses_by_direction_mₑ": {"in the ab plane": 0.27, "along c": 0.35}, "electron_density_of_states_mass_mₑ": 0.31, "effective_density_of_conduction_states_at_300_K_per_cm3": 4.2e+18, "distance_to_the_next_conduction_band_of_its_spin_eV": 0.38, "hole_mass_mₑ": "over 50", "hole_masses_by_direction_mₑ": {"in the ab plane": "over 50", "along c": "over 50"}, "hole_density_of_states_mass_mₑ": 40, "effective_density_of_valence_states_at_300_K_per_cm3": 6.5e+21, "distance_to_the_next_valence_band_of_its_spin_eV": 0.0}, "structure": {"origin_choice": 2, "cell": {"a": 5.657, "c": 9.032}, "sites": [["Fr", "2c", 0.25, 0.25, 0.3672], ["Eu", "2a", 0.75, 0.25, 0], ["Bi", "2c", 0.25, 0.25, 0.8064]], "relaxed_in": "r²SCAN+rVV10", "starting_structure": "a guess, made by putting other elements into another crystal's structure, with its cell estimated from like compounds, by learned potentials and a fit to DFT's volumes"}, "ground_state": {"method": "r²SCAN+rVV10", "program": "dft", "energy_above_hull_meV_per_atom": 0, "magnetic_order": "antiferromagnetic", "kind_of_order_is_decided_in_this_method": false}, "notes_on_the_results": {"notes": ["Spin–orbit coupling, which is left out, takes much of r²SCAN+rVV10's gap, so the real masses may be far from these, and even several times lighter.", "Holes: 79 mₑ in the ab plane and 410 along c, with a harmonic mean of 110. Their density-of-states mass, with all bands and valleys, is 40.5 mₑ. At the edge's own wavevector, the next band of its spin lies 0.03 eV lower. Among the states within 0.1 eV of the edge, that vertical distance falls to zero.", "The gap of these bands, 0.19 eV, is well under HSE06's, 0.99, so a light band's mass is probably too light.", "The magnetic cell is twice as large as the crystal's primitive cell. That folds the bands, so the next band can be the same one, brought from another wavevector.", "The remaining notes are on the crystal's structure and ground state.", "The magnetic order is undecided, since the lowest states are too close to rank with confidence.", "In its magnetic order, a distortion strains the crystal by up to 0.3%, which is averaged out in the structure that is given."], "on_the_method": {"known_error": "We have no test on magnets or on bands as narrow as its holes', whose masses depend strongly on the functional, and whose real carriers often hop as small polarons."}}, "run_times": {"this_property": ["r²SCAN+rVV10 single point with band energies, 6 runs (12 atoms, 64 k-points, spin-polarised): from 64 s (bands at 26 k-points) to 17 min (bands at 320 k-points) on 16 vCPUs (Intel Xeon), summing to 36 min.", "BoltzTraP2, band interpolation and Boltzmann transport (12 atoms, 34 bands, 238 irreducible k-points): 11 s on 4 vCPUs (Intel Xeon).", "Together these used 9.6 vCPU-hours."]}}